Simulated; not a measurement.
{"material": "Cmcm TiSi₂(010) on P4/nmm Ba₂OTe(001)", "family": "metals on semiconductors and insulators", "design": {"substrate": "Ba2OTe", "film": "TiSi2 Cmcm", "fit": 1}, "method": "One abrupt interface between two stoichiometric slabs in vacuum, at 0 K, with the film strained to the substrate. Indices are on the axes of each space group's standard setting. Each crystal was relaxed beforehand in r²SCAN+rVV10 in VASP. The learned potential PET-MAD ranked its faces and endings, and with D3 chose the arrangement, and but for magnetic metals and some other magnets set the film's thinning and inner displacements and each slab's far face, which DFT holds as they are. r²SCAN+rVV10 in our DFT code (PAW, 480 eV, dipole correction) relaxed up to 6 Å on each side of the interface, and the same atoms of each slab alone, for up to three pairs of endings. The values are those of the pair with the highest work of separation less the cost of its two cuts, which is the potential's less what the bare slabs gain in DFT. Band edges are those of the unstrained bulk crystals in HSE06, plus any spin–orbit shift from r²SCAN in VASP, lined up by the atoms' potentials in each slab's middle, and followed to the interface along any field there.", "check_against_measurements": {"summary": "The barriers were compared with published measurements on 249 pairs, whatever face was measured and with a pair's two barriers related by its measured gap, and were 0.45 eV off for electrons and 0.53 for holes (root mean square), with the largest misses on wide gaps. Their differences between two substrates under one metal beat predicting none, though for electrons only narrowly without the gaps of over 5 eV, but those between two metals on one substrate didn't: they were 0.44 eV off against 0.38, though 70% of those measured at 0.2 eV or more had the right sign. The works were compared with those of 62 pairs, mostly from liquid drops on ceramics or glass and then raised by 28% (the median by which the solid metals' calculated surface energies exceed their liquids' measured surface tensions), and were 0.76 J/m² too high on average, most of all on nitrides, SiC and diamond, and their differences were worse than predicting none (1.04 against 0.54 J/m²). The dipole is unchecked. Where two metals' barriers were calculated to differ by 0.65 eV or more, the measured difference was typically a third of that, so a ranking of metals is the calculation's, and may not hold in real contacts. The 25 electron barriers that were calculated at 0.6 eV or less, with 1.5 eV or more for holes, were 0.5 eV too low on average. About a fifth of the library was added after this comparison: most of its magnets, ordered alloys and semimetals, every crystal of over 24 atoms, and those with Pr, Nd or a noble gas. Eleven electron barriers with those metals, seven of them Cr's, were then 0.77 eV off, or 0.43 without Cr on BN, which was 2.2 eV too low. Three more were stopped unfinished.", "properties": {"electron barrier": {"bar": "missed, with an error in a change of substrate of 0.63 eV, against a bar of 0.40 and 1.31 for predicting no change", "least_change_taken_as_resolved": "0.65 eV"}, "hole barrier": {"bar": "missed, with an error in a change of substrate of 0.80 eV, against a bar of 0.40 and 1.71 for predicting no change", "least_change_taken_as_resolved": "0.8 eV"}}, "failed": {"a barrier's change between two metals on one substrate": "an error of 0.44 eV, against a bar of 0.40 and 0.38 for predicting no change", "work of separation": "an error in a change of 1.04 J/m², against a bar of 0.45 and 0.54 for predicting no change"}}, "known_limit": "Against measurements of liquid metals on crystals with a gap, this method's works of separation did worse than predicting no change. They are those of ideal, clean faces, and can be many times the measured ones, above all on diamond, SiC and nitrides.", "warnings": ["Nothing tests how far the two crystals would react in time, or whether this interface could be grown. Other faces, endings or oxygen contents can give very different values."], "substrate": {"formula": "Ba2OTe", "space_group": "P4/nmm", "lattice_lengths_A": [5.042, 5.042, 9.982], "face": "(001)", "cells_in_the_ending": 1, "outer_planes_before_relaxing": "Ba, Te at 0.4 Å, O at 2.4 Å", "on_the_relaxed_bare_face": "each element's outermost atom lies at a depth of 0.0 Å for Ba, 0.3 Å for Te and 2.4 Å for O", "hse06_gap_eV": 2.42, "r2scan_rvv10_gap_without_spin_orbit_coupling_eV": 2.1, "spin_orbit_coupling_included": true, "bare_ionisation_energy_eV": 4.44, "bare_electron_affinity_eV": 2.02}, "film": {"formula": "TiSi2", "space_group": "Cmcm", "lattice_lengths_A": [3.522, 13.501, 3.563], "face": "(010)", "cells_in_the_ending": 1, "outer_planes_before_relaxing": "Ti, Si at 0.6 Å, Si at 2.2 Å, Ti at 2.8 Å", "on_the_relaxed_bare_face": "each element's outermost atom lies at a depth of 0.0 Å for Si and 0.2 Å for Ti", "note": "The lattice lengths are the unstrained crystal's, and the bare levels the strained film's.", "bare_work_function_eV": 3.88}, "fit": "2 cells of TiSi₂(010) on 1 of Ba₂OTe(001), with [101] along [100], in 25.4 Å² and 40 atoms; the film is strained by +1.2% and +0.1% in the plane and −0.2% along its normal", "values": {"electron_barrier_eV": 0.51, "hole_barrier_eV": 1.9, "work_of_separation_J_per_m2": 0.97, "shortest_distance_across_A": 2.84, "interface_dipole_eV": 1.34}, "standard_errors": {}, "definitions": {"electron_barrier_eV": "The substrate's conduction edge less the Fermi level.", "hole_barrier_eV": "The Fermi level less the substrate's valence edge.", "work_of_separation_J_per_m2": "The energy to part the interface into two relaxed slabs, with the film still strained.", "shortest_distance_across_A": "The shortest distance between an atom of the substrate and one of the film.", "interface_dipole_eV": "How far joining raises the film's levels against the substrate's, from where a common vacuum level puts them."}, "search": ["the learned potential PET-MAD, with D3's dispersion, relaxed 30 placings of 3 pairs of endings, and has a work of separation of 1.00 J/m² for this one", "Ba₂OTe ends, before relaxing and in one cell of its face, in Ba, Te at 0.4 Å, O at 2.4 Å", "TiSi₂ ends, before relaxing and in one cell of its face, in Ti, Si at 0.6 Å, Si at 2.2 Å, Ti at 2.8 Å"], "other_endings": ["in the same DFT with TiSi₂ ending in Si, Ti at 0.6 Å, Si₂ at 2.6 Å, which ranks 0.27 J/m² behind: electron barrier 0.30 eV, hole barrier 2.11 eV, dipole +1.85 eV and work of separation 0.63 J/m², with a bare work function of 4.17 eV for TiSi₂ and Si–Te nearest across (its joined cell's furthest atom, of Si, moved 0.41 Å)", "in the same DFT with TiSi₂ ending in Si₂, Ti at 2.0 Å, Si at 2.6 Å, which ranks 0.31 J/m² behind: electron barrier 1.48 eV, hole barrier 0.94 eV, dipole +1.79 eV and work of separation 0.68 J/m², with a bare work function of 5.29 eV for TiSi₂ and Si–Ba nearest across (its joined cell's furthest atom, of Ti, moved 0.14 Å)"], "bonding": "shortest distance across 2.84 Å (Ti–Ba, the film's atom first); contacts within 1.17 times their covalent radii and 0.7 Å of both atoms' shortest: Ti–Ba 3.9 per nm² at 2.84 Å, Ti–Te 3.9 per nm² at 2.89 Å", "structure": {"cell_A": [[5.042, 0.0, 0.0], [0.0, 5.042, 0.0], [0.0, 0.0, 44.8]], "symbols": "Ba Te O Ba Ba O Te Ba Ba Te O Ba Ba O Te Ba Si Si Ti Si Si Ti Si Si Ti Si Si Ti Si Si Ti Si Si Ti Si Si Ti Si Si Ti", "substrate_atoms": 16, "positions_from_the_learned_potential_A": [[0.0, 2.52, 7.2], [2.52, 0.0, 7.53], [0.0, 2.53, 9.58], [5.04, 5.04, 10.49], [2.51, 2.52, 10.48], [2.52, 0.0, 11.37], [0.0, 2.52, 13.45], [2.52, 0.0, 13.8], [0.0, 2.52, 17.12], [2.52, 0.0, 17.47], [0.0, 2.52, 19.56], [0.01, 0.0, 20.41], [2.53, 2.52, 20.4], [2.53, 0.0, 21.3], [0.02, 2.53, 23.31], [2.54, 0.01, 23.66], [3.82, 3.8, 37.6], [3.81, 1.28, 37.58], [2.56, 2.54, 35.57], [0.03, 2.54, 35.1], [1.3, 1.28, 33.48], [3.82, 1.28, 32.87], [2.56, 2.54, 30.91], [0.04, 2.55, 30.89], [3.8, 3.81, 28.94], [3.85, 1.32, 28.29], [2.55, 2.54, 26.59], [2.55, 0.02, 26.54], [1.3, 1.28, 37.6], [1.29, 3.8, 37.58], [0.03, 0.02, 35.57], [2.56, 0.02, 35.1], [3.82, 3.8, 33.48], [1.3, 3.8, 32.87], [0.04, 0.02, 30.91], [2.56, 0.02, 30.9], [1.3, 1.27, 28.94], [1.25, 3.76, 28.3], [0.03, 0.01, 26.59], [0.03, 2.53, 26.18]], "relaxed_positions_A": [[0.0, 2.52, 7.2], [2.52, 0.0, 7.53], [0.0, 2.53, 9.58], [5.04, 5.04, 10.49], [2.51, 2.52, 10.48], [2.52, 0.0, 11.37], [0.0, 2.52, 13.45], [2.52, 0.0, 13.8], [0.0, 2.52, 17.12], [2.52, 0.0, 17.47], [0.0, 2.52, 19.56], [0.01, 0.0, 20.43], [2.53, 2.53, 20.43], [2.53, 0.01, 21.31], [0.02, 2.53, 23.32], [2.54, 0.01, 23.71], [3.81, 3.8, 37.71], [3.81, 1.28, 37.69], [2.55, 2.54, 35.68], [0.03, 2.54, 35.21], [1.29, 1.27, 33.59], [3.81, 1.28, 32.98], [2.55, 2.54, 30.99], [0.03, 2.54, 30.97], [3.81, 3.8, 29.01], [3.84, 1.3, 28.33], [2.55, 2.54, 26.6], [2.55, 0.01, 26.55], [1.29, 1.27, 37.71], [1.29, 3.8, 37.69], [0.03, 0.01, 35.68], [2.55, 0.02, 35.21], [3.81, 3.8, 33.59], [1.29, 3.8, 32.98], [0.03, 0.02, 30.99], [2.55, 0.02, 30.98], [1.29, 1.27, 29.01], [1.26, 3.77, 28.33], [0.03, 0.01, 26.6], [0.03, 2.53, 26.2]], "largest_force_eV_per_A": 0.033}, "run_times": ["structure search with the learned potential PET-MAD and D3 (40 atoms): 124 s on 16 vCPUs (AMD EPYC).", "r²SCAN+rVV10 potentials and edges of a bulk crystal in our DFT code (8 atoms): 6 s on 16 vCPUs (AMD EPYC).", "HSE06 band edges of a bulk crystal in our DFT code (8 atoms): 8 s on 16 vCPUs (AMD EPYC).", "r²SCAN+rVV10 relaxation of a slab in our DFT code, 7 runs (16 to 40 atoms): 27 to 159 s each on 16 vCPUs (AMD EPYC, Intel Xeon).", "r²SCAN+rVV10 single point of a slab in our DFT code, 7 runs (16 to 40 atoms): 24 to 72 s each on 16 vCPUs (Intel Xeon)."]}